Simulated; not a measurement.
{"formula": "Y5Al2Ge", "space_group": "I4/mcm", "property": "plasma frequency and Fermi velocity", "method": {"name": "r²SCAN", "program": "The DFT code and BoltzTraP2 26.3.1", "known_error": "In our tests on 28 metals, its plasma frequencies missed the measured ones by 13% in the median and were mostly too high, most of all in the magnets Fe and FeSn, at 1.7 and 2.6 times the measured."}, "notes": ["BoltzTraP2 interpolated the bands from 851 irreducible k-points. The sums over the Fermi surface are at 300 K, without spin–orbit coupling. The plasma frequency is Drude's, unscreened. All electrons are taken to have one mean free path λ, which isn't calculated. Correlations that make electrons heavier are left out.", "These are the figures of the magnetic order that is given, and can change much with that order."], "caution": "The crystal's structure or ground state is in some doubt; see the notes after the results.", "values": {"plasma_frequency_eV": 1.85, "rms_fermi_velocity_1e5_m_per_s": 2.21, "resistivity_times_mean_free_path_1e-16_ohm_m2": 34.5, "lowest_plasma_frequency_eV": 1.56, "highest_plasma_frequency_eV": 1.97, "resistivity_times_mean_free_path_along_best_axis_1e-16_ohm_m2": 30.3, "resistivity_times_mean_free_path_along_worst_axis_1e-16_ohm_m2": 47.6, "spin_polarisation_of_current_percent": 9}, "structure": {"cell": {"a": 7.855, "c": 13.543}, "sites": [["Y", "4c", 0, 0, 0], ["Y", "16l", 0.1678, 0.6678, 0.1494], ["Al", "8h", 0.3773, 0.8773, 0], ["Ge", "4a", 0, 0, 0.25]], "relaxed_in": "r²SCAN", "starting_structure": "a guess, made by putting other elements into a known structure and scaling its cell"}, "ground_state": {"method": "r²SCAN", "program": "dft", "energy_above_hull_meV_per_atom": 48, "magnetic_order": "ferromagnetic", "kind_of_order_is_decided_in_this_method": false}, "notes_on_the_results": {"notes": ["The plasma frequency is 1.97 eV in the ab plane and 1.56 along c, with a root mean square of 1.85.", "The resistivity times λ is 30.3 × 10⁻¹⁶ Ω m² in the ab plane and 47.6 along c, with a harmonic mean of 34.5.", "The mean plasma frequency is 1.36 eV for the majority spin and 1.25 eV for the minority spin, which add in squares. In these sums the two spins have 0.35 and 0.34 states per eV and atom, with root-mean-square velocities of 2.29 and 2.12 × 10⁵ m/s. With one relaxation time, the current's spin polarisation is 9%, in favour of the majority spin.", "The remaining notes are on the crystal's structure and ground state.", "The magnetic order is undecided, since a rougher run with opposed spins, which are slight within the atomic spheres, ended near or below parallel spins and wasn't followed up. DFT often gives a metal weak moments that the real one lacks, so this one's may not be real."]}, "run_times": {"this_property": ["r²SCAN single point with band energies, 10 runs (16 atoms, 245 k-points, spin-polarised): from 47 s (bands at 27 k-points) to 2.9 min (bands at 148 k-points) on 16 vCPUs, summing to 17 min.", "BoltzTraP2, band interpolation and Boltzmann transport, 5 runs (16 atoms): from 4 s (22 bands, 27 irreducible k-points) to 11 s (24 bands, 851 irreducible k-points) on 4 vCPUs (AMD EPYC), summing to 30 s.", "Together these used 4.5 vCPU-hours."]}}